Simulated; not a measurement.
{"property": "nucleation of a metal on a surface: a small cluster, flat against heaped", "metal": "Al", "atoms": 3, "substrate": "bare GaAs(110)", "series": ["Al clusters on bare GaAs(110), by the number of atoms", "Clusters of 3 atoms on bare GaAs(110), by the metal", "Clusters of 3 Al atoms, by the substrate"], "slab": "The slab was cut from the bulk crystal, with 5 atomic layers and a bare, relaxed back. The lowest 2 are held. Its cell has 60 atoms.", "method": "Plane-wave PAW DFT, with a dipole correction, a 2×2 k-mesh shifted off Γ and 0.03 eV of Gaussian smearing, from which the energies are extrapolated to none. r²SCAN+rVV10 (cutoff 450 eV) chose the structures. PBEsol (420 eV) and rev-vdW-DF2 (420 eV) relaxed those again wherever they give a value, with no wider search. All are on r²SCAN+rVV10's lattice. In the DFT code each final energy had a search for lower electronic states with collinear spins, which doesn't try every magnetic order. There is no spin–orbit, zero-point or thermal term, and no vibrations were calculated. The free atom is in each method's lowest state, which needn't be the real atom's.", "search": "The learned potentials PET-MAD-S v1.6.0 and PET-OMat-S v1.0.0 (with D3) and a third one relaxed 390 random, grown and altered starts, and any that split or came within 4.3 Å of its periodic image was dropped. r²SCAN+rVV10 at 450 eV on a 1×1 k-mesh shifted off Γ began to relax 12 of their low structures, and went on with 2, of which 2 had the full settings. A potential also chose some of the relaxations' steps, but every structure here ends on DFT's own forces (at most 0.06 eV/Å, or 0.08 in the other relaxed methods).", "definitions": "A cluster is heaped if an atom sits on top of others, or stands over 1.2 Å above one and clearly further from the slab, so an upright one counts. Any other is called flat, and can be tilted, puckered or even three-dimensional. Either may be a saddle. One under which a bond of the slab has parted counts apart, as reacted. Reactions, alloying and defects weren't searched for. But for their difference, the energies are of the lower of flat and heaped, and a positive binding is a gain.", "known_errors": "This method missed our own marks against measurements. In r²SCAN+rVV10, dimers' binding on metals had a median error of 47% (0.09 eV; always guessing the measured median gives 34%), too strong in 6 of 14, with the right sign in 10 of 11 changes over 0.1 eV. Lone atoms' binding, nearly all on metals, had a median error of 26% (0.53 eV; always guessing the measured median gives 15%), too strong in 21 of 26, with the right sign in 48 of 62 changes over 0.1 eV. Whether the flat cluster of six is the lower gave the observed wetting in 50 of 59 pairs, and wrongly said 'wets' in 9 and 'does not wet' in 0, while guessing that metals alone are wetted gets 50. No nitride, silica or passivated face was among these. A search of twice the effort from another seed, on 25 random pairs of this sort, ended over 0.1 eV lower for 8 of 129 structures and as much higher for 1 (by at most 1.2 eV, or 11% of that one's binding against free atoms). It found 6 forms that the first hadn't, and missed 3. With a denser mesh (and a metal one layer thicker) or a wider sheet, the binding per atom of 12 clusters of four against free atoms moved by at most 0.09 eV (2%). Heaped less flat moved by at most 0.11 eV (10% of its mean size), but for one case whose new search missed the lowest heap, by 2.0 eV.", "doubts": ["Some of these results are doubtful; see the notes after them."], "note": "Its flat form's atoms differ in height by 1.2 Å, so that form isn't a level layer. Its heaped form reaches 1.4 Å deeper than the flat one, into the surface or a hollow of it, and so isn't a mound on top.", "energies_eV": {"heaped less flat, for the whole cluster (positive if flat is lower)": {"r²SCAN+rVV10": 0.77, "PBEsol": 0.55, "rev-vdW-DF2": 0.74}, "binding per atom, against lone adatoms": {"r²SCAN+rVV10": 0.47, "PBEsol": 0.37, "rev-vdW-DF2": 0.42}, "binding of the last atom, against a lone adatom": {"r²SCAN+rVV10": 0.85, "PBEsol": 0.66, "rev-vdW-DF2": 0.72}, "energy per atom over the bulk metal": {"r²SCAN+rVV10": 0.96, "PBEsol": 0.92, "rev-vdW-DF2": 0.76}, "binding per atom, against free atoms": {"r²SCAN+rVV10": 2.78, "PBEsol": 2.89, "rev-vdW-DF2": 2.59}}, "agreement_on_the_sign": {"heaped less flat, for the whole cluster (positive if flat is lower)": "all 3 methods agree", "binding per atom, against lone adatoms": "all 3 methods agree"}, "structures_in_r²SCAN+rVV10": {"surface_cell_ang": [[11.98, 0.0], [0.0, 11.3]], "flat": {"shape": "planar", "raised_atoms": 0, "distances_between_neighbours_ang": [2.74, 2.76], "each_atom's_nearest_in_the_slab_ang": ["As 2.64, As 2.69, Ga 2.69", "As 2.66, Ga 2.73", "Ga 2.62, As 2.67, Ga 2.70"], "heights_over_the_clean_slab's_highest_atom_but_H_ang": [0.98, 2.04, 0.8], "largest_move_of_a_slab_atom_but_H_ang": 0.82, "bader_charge_e": 2.31, "atoms'_Hirshfeld_moments_muB": [0.1, 0.2, 0.1], "moment_of_the_cell_muB": 1.0, "highest_filled_and_lowest_empty_level_on_the_mesh_from_the_vacuum_eV": [-4.56, -4.07], "binding_within_the_cluster_lifted_off_and_frozen_eV": 3.39, "binding_of_that_frozen_cluster_to_the_slab_eV": 4.93, "distance_to_its_periodic_image_ang": 7.0, "atoms_from_its_middle_ang": ["Al -0.99 2.30 -0.29", "Al 0.02 -0.01 0.77", "Al 0.98 -2.29 -0.47"], "nearest_slab_atoms_ang": ["Ga 2.87 -0.75 -1.44", "As 0.92 0.97 -1.53", "As 0.87 -4.81 -1.33", "As -2.87 0.72 -1.40", "Ga -1.14 4.77 -1.35", "Ga -0.93 -0.79 -1.68", "Ga 0.98 -3.63 -3.54"]}, "heaped": {"shape": "planar", "raised_atoms": 1, "distances_between_neighbours_ang": [2.56, 2.62, 2.71], "each_atom's_nearest_in_the_slab_ang": ["As 2.58, Ga 2.71", "As 2.43, As 2.43, Ga 2.57, Ga 2.60", "Ga 2.59, As 2.90"], "heights_over_the_clean_slab's_highest_atom_but_H_ang": [1.35, -0.61, 1.26], "largest_move_of_a_slab_atom_but_H_ang": 1.13, "atoms'_Hirshfeld_moments_muB": [0.2, 0.0, 0.2], "moment_of_the_cell_muB": 1.0, "highest_filled_and_lowest_empty_level_on_the_mesh_from_the_vacuum_eV": [-4.34, -4.05], "binding_within_the_cluster_lifted_off_and_frozen_eV": 4.13, "binding_of_that_frozen_cluster_to_the_slab_eV": 3.43, "distance_to_its_periodic_image_ang": 9.4, "atoms_from_its_middle_ang": ["Al -1.18 -0.55 0.68", "Al -0.18 0.88 -1.28", "Al 1.36 -0.33 0.59"], "nearest_slab_atoms_ang": ["As -0.47 3.21 -0.64", "As 1.35 0.18 -3.03", "Ga 1.94 2.01 -0.36", "As -0.87 -2.57 -0.88", "Ga -2.62 1.41 -0.53", "Ga -0.67 -1.34 -3.07", "As 3.17 -2.28 -0.57", "As -2.55 0.25 -2.87"]}}, "lone_adatom": {"binding_against_the_free_atom_eV": {"r²SCAN+rVV10": 2.3, "PBEsol": 2.52, "rev-vdW-DF2": 2.16}, "in_r²SCAN+rVV10": {"each_atom's_nearest_in_the_slab_ang": ["Ga 2.63, As 2.80, As 2.81"], "heights_over_the_clean_slab's_highest_atom_but_H_ang": [1.06], "largest_move_of_a_slab_atom_but_H_ang": 0.63, "bader_charge_e": 0.79, "atoms'_Hirshfeld_moments_muB": [0.4], "moment_of_the_cell_muB": 1.0, "highest_filled_and_lowest_empty_level_on_the_mesh_from_the_vacuum_eV": [-4.47, -3.78]}}, "free_atom's_unpaired_electrons": {"r²SCAN+rVV10": 1.0, "PBEsol": 1.0, "rev-vdW-DF2": 1.0, "HSE06+D3(BJ)": 1.0}, "bulk_metal_cohesive_energy_eV": {"r²SCAN+rVV10": 3.74, "PBEsol": 3.81, "rev-vdW-DF2": 3.35}, "clean_slab_in_r²SCAN+rVV10": {"band_edges_from_the_vacuum_on_a_2x2_mesh_through_Gamma_eV": [-5.17, -4.16]}, "other_runs": "Those of the lone adatom, the clean slab and the other references are in this pair's record of two atoms, and each smaller cluster's in its own.", "notes_on_the_results": {"doubts": ["Under the heaped cluster, a slab atom over 4.5 Å away moved by 0.5 Å, so its energy may include a change of the surface itself.", "An atom of the heaped cluster lies 0.6 Å below the slab's highest atom but H, and so in the surface or a hollow of it."]}, "run_times": ["relaxations with a learned potential, and not DFT, 3 runs (63 atoms): 1 to 10 s each on one shared H100.", "search for a cluster's structures on the learned potential PET-MAD-S v1.6.0 (63 atoms): 351 s on 8 vCPUs (AMD EPYC).", "search for a cluster's structures on the learned potential PET-OMat-S v1.0.0 (63 atoms): 302 s on 8 vCPUs (AMD EPYC).", "r²SCAN+rVV10 points of a first look at a cluster, in the DFT code, 6 runs (63 atoms): 113 to 274 s each on 8 vCPUs (AMD EPYC, AMD EPYC 9755, Intel Xeon).", "r²SCAN+rVV10 points of a first look at a cluster (first steps chosen on PET-MAD-S v1.6.0, corrected to them), in the DFT code, 5 runs (63 atoms): 185 to 271 s each on 8 vCPUs (AMD EPYC 9755, Intel Xeon).", "r²SCAN+rVV10 points of a first look at a cluster (first steps chosen on PET-OMat-S v1.0.0, corrected to them), in the DFT code (63 atoms): 130 s on 8 vCPUs (AMD EPYC).", "r²SCAN+rVV10 points that relax a cluster (first steps chosen on PET-MAD-S v1.6.0, corrected to them), in the DFT code, 2 runs (63 atoms): 115 to 235 s each on 8 vCPUs (Intel Xeon).", "r²SCAN+rVV10 points that relax a cluster, with the search for lower states (first steps chosen on PET-MAD-S v1.6.0, corrected to them), in the DFT code, 2 runs (63 atoms): 434 to 669 s each on 16 vCPUs (Intel Xeon, Intel Xeon 6975P-C).", "PBEsol points that relax a cluster, with the search for lower states (first steps chosen on PET-MAD-S v1.6.0, corrected to them), in the DFT code, 2 runs (63 atoms): 322 to 420 s each on 16 vCPUs (AMD EPYC, Intel Xeon).", "rev-vdW-DF2 points that relax a cluster, with the search for lower states (first steps chosen on PET-MAD-S v1.6.0, corrected to them), in the DFT code, 2 runs (63 atoms): 236 to 318 s each on 16 vCPUs (Intel Xeon 6975P-C).", "r²SCAN+rVV10 single points of a cluster lifted off its slab, with the search for lower states, in the DFT code, 2 runs (3 atoms): 93 to 95 s each on 8 vCPUs (AMD EPYC, AMD EPYC 9755)."]}